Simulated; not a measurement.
{"material": "Pnma Ca₂Si(001) on C2/c Ta₂O₅(100)", "family": "junctions of semiconductors and insulators", "design": {"substrate": "Ta2O5", "film": "Ca2Si", "fit": 1}, "method": "One abrupt interface between two stoichiometric slabs in vacuum, at 0 K, with the film strained to the substrate. Indices are on the axes of each space group's standard setting. Each crystal was relaxed beforehand in r²SCAN+rVV10 in VASP. The learned potential PET-MAD ranked its faces and endings, and with D3 chose the arrangement, and but for magnetic metals and some other magnets set the film's thinning and inner displacements and each slab's far face, which DFT holds as they are. r²SCAN+rVV10 in our DFT code (PAW, 480 eV, dipole correction) relaxed up to 6 Å on each side of the interface, and the same atoms of each slab alone, for up to three pairs of endings. The values are those of the pair with the highest work of separation less the cost of its two cuts, which is the potential's less what the bare slabs gain in DFT. Band edges are those of the unstrained bulk crystals in HSE06, plus any spin–orbit shift from r²SCAN in VASP, lined up by the atoms' potentials in each slab's middle, and followed to the interface along any field there.", "check_against_measurements": {"summary": "The valence offsets were compared with published measurements on 103 pairs, whatever face was measured, and the conduction offsets on 40, many of them derived from measured gaps. They were 0.91 and 0.93 eV off (root mean square). Half of the valence offsets were within 0.38 eV, but 19 missed by over 1 eV, and the worst by 3.9 eV. Sorted afterwards, those with a face that is said to be made neutral by a partly filled plane, or with a warning of a field, did no better than predicting no change, and those with a gap of over 6 eV were about 1.2 eV off. The work and the dipole are unchecked. About a fifth of the library was added after this comparison: most of its magnets, ordered alloys and semimetals, every crystal of over 24 atoms, and those with Pr, Nd or a noble gas.", "properties": {"valence offset": {"bar": "missed, with a mean error in a change of 0.92 eV, against a bar of 0.35 and 1.76 for predicting no change", "least_change_taken_as_resolved": "0.95 eV"}, "conduction offset": {"bar": "missed, with a mean error in a change of 0.70 eV, against a bar of 0.35 and 1.42 for predicting no change", "least_change_taken_as_resolved": "0.95 eV"}}}, "known_limit": "Our DFT code often warns that a k-mesh, which is shifted off Γ, lacks the crystal's symmetry. For 107 bulk crystals with that warning, the HSE06 gaps were within 0.1 eV of VASP's. Its effect on the slabs is untested.", "warnings": ["This is the B form of Ta₂O₅, which is made under pressure, and not the form of usual films.", "Nothing tests how far the two crystals would react in time, or whether this interface could be grown. Other faces, endings or oxygen contents can give very different values."], "caution": "Some of these results are doubtful; see the notes after them.", "substrate": {"formula": "Ta2O5", "space_group": "C2/c", "lattice_lengths_A": [12.798, 4.838, 5.511], "face": "(100)", "cells_in_the_ending": 1, "outer_planes_before_relaxing": "O₂, Ta₂ at 0.8 Å, O₂ at 1.2 Å, O₂ at 2.5 Å", "on_the_relaxed_bare_face": "each element's outermost atom lies at a depth of 0.0 Å for O and 0.8 Å for Ta", "hse06_gap_eV": 4.69, "r2scan_rvv10_gap_without_spin_orbit_coupling_eV": 3.68, "spin_orbit_coupling_included": true, "bare_ionisation_energy_eV": 8.86, "bare_electron_affinity_eV": 4.17}, "film": {"formula": "Ca2Si", "space_group": "Pnma", "lattice_lengths_A": [7.59, 4.809, 8.998], "face": "(001)", "cells_in_the_ending": 1, "outer_planes_before_relaxing": "Ca, CaSi at 0.8 Å, CaSi at 2.4 Å", "on_the_relaxed_bare_face": "each element's outermost atom lies at a depth of 0.0 Å for Ca and 0.7 Å for Si", "note": "The lattice lengths are the unstrained crystal's, and the bare levels the strained film's.", "hse06_gap_eV": 0.68, "r2scan_rvv10_gap_without_spin_orbit_coupling_eV": 0.5, "spin_orbit_coupling_included": false, "bare_ionisation_energy_eV": 2.74, "bare_electron_affinity_eV": 2.06}, "fit": "3 cells of Ca₂Si(001) on 4 of Ta₂O₅(100), with [010] along [010], in 106.6 Å² and 258 atoms; the film is strained by +0.6% and −3.2% in the plane and +0.9% along its normal", "values": {"valence_offset_eV": 4.11, "conduction_offset_eV": 0.1, "work_of_separation_J_per_m2": 1.37, "shortest_distance_across_A": 2.2, "interface_dipole_eV": -2.02, "alignment": "between types I and II, as the two conduction edges are nearly level"}, "standard_errors": {}, "definitions": {"valence_offset_eV": "The film's valence edge less the substrate's.", "conduction_offset_eV": "The film's conduction edge less the substrate's.", "work_of_separation_J_per_m2": "The energy to part the interface into two relaxed slabs, with the film still strained.", "shortest_distance_across_A": "The shortest distance between an atom of the substrate and one of the film.", "interface_dipole_eV": "How far joining raises the film's levels against the substrate's, from where a common vacuum level puts them."}, "search": ["the learned potential PET-MAD, with D3's dispersion, relaxed 32 placings, and has a work of separation of 1.47 J/m² for this one", "Ta₂O₅ ends, before relaxing and in one cell of its face, in O₂, Ta₂ at 0.8 Å, O₂ at 1.2 Å, O₂ at 2.5 Å", "Ca₂Si ends, before relaxing and in one cell of its face, in Ca, CaSi at 0.8 Å, CaSi at 2.4 Å"], "other_endings": [], "bonding": "shortest distance across 2.20 Å (Ca–O, the film's atom first); contacts within 1.17 times their covalent radii and 0.7 Å of both atoms' shortest: Ca–O 16.9 per nm² at 2.20–2.65 Å, Si–Ta 2.8 per nm² at 2.53–2.81 Å", "structure": {"cell_A": [[4.838, 0.0, 0.0], [0.0, 22.044, 0.0], [0.0, 0.0, 53.76]], "symbols": "O O Ta Ta O O O O O O Ta Ta O O O O Ta Ta O O O O O O Ta Ta O O O O Ta Ta O O O O O O Ta Ta O O O O Ta Ta O O O O O O Ta Ta O O O O Ta Ta O O O O O O Ta Ta O O O O Ta Ta O O O O O O Ta Ta O O O O Ta Ta O O O O O O Ta Ta O O O O Ta Ta O O O O O O Ta Ta O O O O Ta Ta O O O O O O Ta Ta O O O O Ta Ta O O O O O O Ta Ta O O O O Ta Ta O O O O O O Ta Ta O O O O Ta Ta O O O O O O Ta Ta O O Ca Si Ca Ca Si Ca Ca Si Ca Ca Si Ca Ca Si Ca Ca Si Ca Ca Si Ca Ca Si Ca Ca Si Ca Ca Si Ca Ca Si Ca Ca Si Ca Ca Si Ca Ca Si Ca Ca Si Ca Ca Si Ca Ca Si Ca Ca Si Ca Ca Si Ca Ca Si Ca Ca Si Ca Ca Si Ca Ca Si Ca Ca Si Ca Ca Si Ca Ca Si Ca Ca Si Ca Ca Si Ca Ca Si Ca Ca Si Ca", "substrate_atoms": 168, "positions_from_the_learned_potential_A": [[0.14, 5.14, 6.84], [4.69, 2.39, 6.84], [1.07, 3.65, 7.65], [3.75, 0.89, 7.65], [2.27, 2.12, 7.66], [2.56, 4.88, 7.66], [4.34, 0.99, 9.44], [0.49, 3.74, 9.45], [2.7, 2.86, 10.78], [2.14, 0.11, 10.78], [3.64, 1.34, 11.18], [1.2, 4.09, 11.18], [4.49, 5.05, 11.99], [0.35, 2.29, 11.99], [2.77, 1.22, 13.1], [2.07, 3.98, 13.1], [3.61, 4.94, 13.91], [1.23, 2.19, 13.91], [4.56, 3.41, 14.3], [0.27, 0.66, 14.3], [1.96, 2.55, 15.64], [2.88, 5.3, 15.64], [0.27, 4.44, 16.99], [4.56, 1.68, 16.99], [1.23, 2.91, 17.38], [3.61, 0.15, 17.38], [2.07, 1.12, 18.19], [2.77, 3.88, 18.19], [0.37, 2.79, 19.29], [4.48, 0.03, 19.36], [1.23, 0.96, 20.01], [3.62, 3.74, 20.02], [2.19, 4.97, 20.54], [2.74, 2.21, 20.54], [4.49, 4.07, 21.77], [0.56, 1.5, 21.79], [2.63, 0.03, 23.09], [2.9, 2.6, 24.13], [3.98, 4.11, 23.52], [1.4, 1.36, 23.41], [0.5, 2.89, 24.39], [0.06, 5.41, 24.58], [0.14, 10.65, 6.84], [4.69, 7.9, 6.84], [1.07, 9.16, 7.65], [3.75, 6.4, 7.65], [2.27, 7.63, 7.66], [2.56, 10.39, 7.66], [4.34, 6.5, 9.44], [0.49, 9.25, 9.45], [2.7, 8.37, 10.78], [2.14, 5.62, 10.78], [3.64, 6.85, 11.18], [1.2, 9.61, 11.18], [4.49, 10.56, 11.99], [0.35, 7.8, 11.99], [2.77, 6.73, 13.1], [2.07, 9.49, 13.1], [3.61, 10.45, 13.91], [1.23, 7.7, 13.91], [4.56, 8.93, 14.3], [0.27, 6.17, 14.3], [1.96, 8.06, 15.64], [2.88, 10.81, 15.64], [0.27, 9.95, 16.99], [4.56, 7.19, 16.99], [1.23, 8.42, 17.38], [3.61, 5.66, 17.38], [2.07, 6.63, 18.19], [2.77, 9.39, 18.19], [0.36, 8.31, 19.36], [4.51, 5.55, 19.33], [1.17, 6.49, 20.23], [3.62, 9.24, 20.01], [2.12, 10.5, 20.52], [2.71, 7.74, 20.5], [4.3, 9.79, 21.79], [0.61, 6.69, 22.0], [2.48, 5.25, 23.61], [2.38, 8.25, 23.15], [3.58, 9.6, 23.46], [1.29, 6.84, 23.94], [4.8, 8.34, 24.19], [4.56, 11.1, 24.53], [0.14, 16.16, 6.84], [4.69, 13.41, 6.84], [1.07, 14.67, 7.65], [3.75, 11.91, 7.65], [2.27, 13.14, 7.66], [2.56, 15.9, 7.66], [4.34, 12.01, 9.44], [0.49, 14.76, 9.45], [2.7, 13.89, 10.78], [2.14, 11.13, 10.78], [3.64, 12.36, 11.18], [1.2, 15.12, 11.18], [4.49, 16.07, 11.99], [0.35, 13.31, 11.99], [2.77, 12.24, 13.1], [2.07, 15.0, 13.1], [3.61, 15.97, 13.91], [1.23, 13.21, 13.91], [4.56, 14.44, 14.3], [0.27, 11.68, 14.3], [1.96, 13.57, 15.64], [2.88, 16.33, 15.64], [0.27, 15.46, 16.99], [4.56, 12.7, 16.99], [1.23, 13.93, 17.38], [3.61, 11.17, 17.38], [2.07, 12.14, 18.19], [2.77, 14.9, 18.19], [0.33, 13.83, 19.34], [4.48, 11.08, 19.3], [1.22, 12.02, 20.05], [3.61, 14.81, 20.1], [2.07, 15.99, 20.5], [2.68, 13.26, 20.51], [4.11, 15.2, 21.97], [0.46, 12.32, 21.87], [2.14, 10.8, 24.2], [2.55, 13.42, 23.41], [3.46, 15.08, 23.72], [0.98, 12.38, 23.62], [0.17, 13.95, 24.3], [4.41, 16.77, 24.41], [0.14, 21.67, 6.84], [4.69, 18.92, 6.84], [1.07, 20.18, 7.65], [3.75, 17.42, 7.65], [2.27, 18.65, 7.66], [2.56, 21.41, 7.66], [4.34, 17.52, 9.44], [0.49, 20.27, 9.45], [2.7, 19.4, 10.78], [2.14, 16.64, 10.78], [3.64, 17.87, 11.18], [1.2, 20.63, 11.18], [4.49, 21.58, 11.99], [0.35, 18.82, 11.99], [2.77, 17.75, 13.1], [2.07, 20.51, 13.1], [3.61, 21.48, 13.91], [1.23, 18.72, 13.91], [4.56, 19.95, 14.3], [0.27, 17.19, 14.3], [1.96, 19.08, 15.64], [2.88, 21.84, 15.64], [0.27, 20.97, 16.99], [4.56, 18.21, 16.99], [1.23, 19.44, 17.38], [3.61, 16.69, 17.38], [2.07, 17.65, 18.19], [2.77, 20.41, 18.19], [0.33, 19.33, 19.34], [4.46, 16.57, 19.32], [1.23, 17.56, 20.03], [3.69, 20.29, 20.27], [2.13, 21.5, 20.51], [2.68, 18.74, 20.56], [4.29, 20.48, 22.02], [0.41, 17.88, 21.8], [1.98, 16.33, 23.91], [2.45, 19.1, 23.76], [3.66, 20.74, 24.02], [0.94, 17.97, 23.54], [0.04, 19.31, 24.6], [0.19, 0.17, 24.23], [2.75, 1.57, 46.92], [0.33, 3.08, 46.22], [0.33, 20.71, 46.2], [2.75, 3.92, 44.71], [2.75, 21.58, 44.56], [0.34, 1.42, 43.78], [0.34, 19.8, 42.56], [2.75, 3.18, 41.84], [2.75, 0.15, 41.59], [0.33, 2.5, 40.22], [0.33, 21.53, 39.97], [2.75, 4.88, 39.26], [2.75, 1.2, 38.02], [0.34, 3.16, 37.3], [0.34, 20.87, 37.05], [2.76, 3.83, 35.68], [2.76, 21.55, 35.43], [0.34, 1.45, 34.72], [0.34, 19.83, 33.47], [2.75, 3.18, 32.76], [2.75, 0.15, 32.51], [0.33, 2.5, 31.14], [0.33, 21.53, 30.89], [2.66, 4.87, 29.99], [2.54, 1.26, 28.85], [0.09, 3.27, 28.26], [0.33, 20.6, 27.81], [1.75, 4.2, 25.82], [2.68, 21.31, 26.4], [4.27, 1.55, 25.88], [2.75, 16.26, 46.92], [0.33, 17.77, 46.22], [0.33, 13.36, 46.2], [2.75, 18.61, 44.71], [2.75, 14.23, 44.56], [0.34, 16.12, 43.78], [0.34, 12.45, 42.56], [2.75, 17.87, 41.84], [2.75, 14.85, 41.59], [0.33, 17.2, 40.22], [0.33, 14.18, 39.97], [2.75, 19.57, 39.26], [2.75, 15.9, 38.02], [0.34, 17.85, 37.3], [0.34, 13.53, 37.05], [2.76, 18.53, 35.68], [2.76, 14.2, 35.43], [0.34, 16.15, 34.72], [0.34, 12.48, 33.47], [2.75, 17.87, 32.76], [2.75, 14.85, 32.51], [0.33, 17.2, 31.14], [0.33, 14.18, 30.89], [2.73, 19.59, 30.07], [2.97, 16.03, 29.05], [0.61, 17.73, 28.24], [0.6, 13.56, 28.17], [3.29, 18.19, 26.02], [3.07, 14.41, 26.7], [0.76, 15.65, 25.92], [2.75, 8.91, 46.92], [0.33, 10.43, 46.22], [0.33, 6.02, 46.2], [2.75, 11.26, 44.71], [2.75, 6.89, 44.56], [0.34, 8.77, 43.78], [0.34, 5.1, 42.56], [2.75, 10.53, 41.84], [2.75, 7.5, 41.59], [0.33, 9.85, 40.22], [0.33, 6.83, 39.97], [2.75, 12.23, 39.26], [2.75, 8.55, 38.02], [0.34, 10.5, 37.3], [0.34, 6.18, 37.05], [2.76, 11.18, 35.68], [2.76, 6.85, 35.43], [0.34, 8.8, 34.72], [0.34, 5.13, 33.47], [2.75, 10.53, 32.76], [2.75, 7.5, 32.51], [0.33, 9.85, 31.14], [0.33, 6.83, 30.89], [2.85, 12.24, 30.15], [2.71, 8.73, 28.92], [0.42, 10.69, 28.41], [0.06, 6.32, 27.79], [3.22, 11.64, 26.3], [2.46, 7.2, 26.31], [0.82, 9.47, 25.86]], "relaxed_positions_A": [[0.14, 5.14, 6.84], [4.69, 2.39, 6.84], [1.07, 3.65, 7.65], [3.75, 0.89, 7.65], [2.27, 2.12, 7.66], [2.56, 4.88, 7.66], [4.34, 0.99, 9.44], [0.49, 3.74, 9.45], [2.7, 2.86, 10.78], [2.14, 0.11, 10.78], [3.64, 1.34, 11.18], [1.2, 4.09, 11.18], [4.49, 5.05, 11.99], [0.35, 2.29, 11.99], [2.77, 1.22, 13.1], [2.07, 3.98, 13.1], [3.61, 4.94, 13.91], [1.23, 2.19, 13.91], [4.56, 3.41, 14.3], [0.27, 0.66, 14.3], [1.96, 2.55, 15.64], [2.88, 5.3, 15.64], [0.27, 4.44, 16.99], [4.56, 1.68, 16.99], [1.23, 2.91, 17.38], [3.61, 0.15, 17.38], [2.07, 1.12, 18.19], [2.77, 3.88, 18.19], [0.37, 2.8, 19.27], [4.48, 0.05, 19.33], [1.21, 0.99, 20.04], [3.63, 3.78, 20.05], [2.18, 4.98, 20.54], [2.74, 2.23, 20.51], [4.47, 4.07, 21.78], [0.56, 1.49, 21.81], [2.57, -0.05, 23.07], [2.9, 2.56, 24.11], [3.98, 4.1, 23.55], [1.4, 1.32, 23.45], [0.5, 2.89, 24.41], [0.04, 5.42, 24.62], [0.14, 10.65, 6.84], [4.69, 7.9, 6.84], [1.07, 9.16, 7.65], [3.75, 6.4, 7.65], [2.27, 7.63, 7.66], [2.56, 10.39, 7.66], [4.34, 6.5, 9.44], [0.49, 9.25, 9.45], [2.7, 8.37, 10.78], [2.14, 5.62, 10.78], [3.64, 6.85, 11.18], [1.2, 9.61, 11.18], [4.49, 10.56, 11.99], [0.35, 7.8, 11.99], [2.77, 6.73, 13.1], [2.07, 9.49, 13.1], [3.61, 10.45, 13.91], [1.23, 7.7, 13.91], [4.56, 8.93, 14.3], [0.27, 6.17, 14.3], [1.96, 8.06, 15.64], [2.88, 10.81, 15.64], [0.27, 9.95, 16.99], [4.56, 7.19, 16.99], [1.23, 8.42, 17.38], [3.61, 5.66, 17.38], [2.07, 6.63, 18.19], [2.77, 9.39, 18.19], [0.36, 8.31, 19.33], [4.5, 5.56, 19.31], [1.15, 6.52, 20.26], [3.63, 9.27, 20.04], [2.12, 10.52, 20.5], [2.71, 7.76, 20.49], [4.32, 9.76, 21.79], [0.57, 6.7, 21.98], [2.45, 5.2, 23.64], [2.39, 8.19, 23.12], [3.57, 9.54, 23.47], [1.33, 6.84, 24.06], [4.82, 8.35, 24.22], [4.58, 11.11, 24.49], [0.14, 16.16, 6.84], [4.69, 13.41, 6.84], [1.07, 14.67, 7.65], [3.75, 11.91, 7.65], [2.27, 13.14, 7.66], [2.56, 15.9, 7.66], [4.34, 12.01, 9.44], [0.49, 14.76, 9.45], [2.7, 13.89, 10.78], [2.14, 11.13, 10.78], [3.64, 12.36, 11.18], [1.2, 15.12, 11.18], [4.49, 16.07, 11.99], [0.35, 13.31, 11.99], [2.77, 12.24, 13.1], [2.07, 15.0, 13.1], [3.61, 15.97, 13.91], [1.23, 13.21, 13.91], [4.56, 14.44, 14.3], [0.27, 11.68, 14.3], [1.96, 13.57, 15.64], [2.88, 16.33, 15.64], [0.27, 15.46, 16.99], [4.56, 12.7, 16.99], [1.23, 13.93, 17.38], [3.61, 11.17, 17.38], [2.07, 12.14, 18.19], [2.77, 14.9, 18.19], [0.33, 13.84, 19.33], [4.48, 11.08, 19.28], [1.21, 12.06, 20.06], [3.65, 14.84, 20.2], [2.09, 16.01, 20.51], [2.68, 13.27, 20.51], [4.13, 15.14, 22.0], [0.44, 12.31, 21.85], [2.16, 10.77, 24.2], [2.63, 13.32, 23.39], [3.39, 15.03, 23.86], [0.99, 12.38, 23.6], [0.25, 13.96, 24.27], [4.41, 16.78, 24.36], [0.14, 21.67, 6.84], [4.69, 18.92, 6.84], [1.07, 20.18, 7.65], [3.75, 17.42, 7.65], [2.27, 18.65, 7.66], [2.56, 21.41, 7.66], [4.34, 17.52, 9.44], [0.49, 20.27, 9.45], [2.7, 19.4, 10.78], [2.14, 16.64, 10.78], [3.64, 17.87, 11.18], [1.2, 20.63, 11.18], [4.49, 21.58, 11.99], [0.35, 18.82, 11.99], [2.77, 17.75, 13.1], [2.07, 20.51, 13.1], [3.61, 21.48, 13.91], [1.23, 18.72, 13.91], [4.56, 19.95, 14.3], [0.27, 17.19, 14.3], [1.96, 19.08, 15.64], [2.88, 21.84, 15.64], [0.27, 20.97, 16.99], [4.56, 18.21, 16.99], [1.23, 19.44, 17.38], [3.61, 16.69, 17.38], [2.07, 17.65, 18.19], [2.77, 20.41, 18.19], [0.34, 19.34, 19.31], [4.46, 16.58, 19.32], [1.23, 17.58, 20.05], [3.7, 20.31, 20.28], [2.14, 21.53, 20.49], [2.68, 18.76, 20.56], [4.34, 20.51, 21.96], [0.39, 17.9, 21.78], [1.97, 16.32, 23.88], [2.45, 19.07, 23.77], [3.61, 20.73, 24.11], [0.91, 17.98, 23.54], [0.03, 19.32, 24.61], [0.14, 0.18, 24.24], [2.74, 1.6, 46.91], [0.32, 3.11, 46.22], [0.32, 20.74, 46.19], [2.74, 3.95, 44.71], [2.74, 21.61, 44.55], [0.32, 1.46, 43.78], [0.33, 19.83, 42.55], [2.74, 3.21, 41.83], [2.74, 0.19, 41.58], [0.32, 2.53, 40.21], [0.32, 21.56, 39.96], [2.74, 4.91, 39.25], [2.74, 1.24, 38.01], [0.32, 3.19, 37.3], [0.32, 20.91, 37.05], [2.74, 3.86, 35.67], [2.74, 21.58, 35.42], [0.33, 1.48, 34.71], [0.32, 19.86, 33.47], [2.74, 3.21, 32.76], [2.74, 0.19, 32.51], [0.32, 2.53, 31.14], [0.32, 21.56, 30.89], [2.66, 4.89, 30.08], [2.53, 1.27, 28.89], [0.02, 3.31, 28.23], [0.3, 20.6, 27.86], [1.73, 4.16, 25.87], [2.67, 21.3, 26.39], [4.24, 1.56, 25.88], [2.74, 16.29, 46.91], [0.32, 17.81, 46.22], [0.32, 13.39, 46.19], [2.74, 18.64, 44.71], [2.74, 14.27, 44.55], [0.32, 16.15, 43.78], [0.33, 12.48, 42.55], [2.74, 17.91, 41.83], [2.74, 14.88, 41.58], [0.32, 17.23, 40.21], [0.32, 14.21, 39.96], [2.74, 19.61, 39.25], [2.74, 15.93, 38.01], [0.32, 17.88, 37.3], [0.32, 13.56, 37.05], [2.74, 18.56, 35.67], [2.74, 14.23, 35.42], [0.33, 16.18, 34.71], [0.32, 12.51, 33.47], [2.74, 17.91, 32.76], [2.74, 14.88, 32.51], [0.32, 17.23, 31.14], [0.32, 14.21, 30.89], [2.7, 19.6, 30.13], [2.96, 16.06, 29.05], [0.62, 17.74, 28.21], [0.61, 13.61, 28.16], [3.29, 18.14, 26.04], [3.1, 14.5, 26.6], [0.76, 15.69, 25.9], [2.74, 8.95, 46.91], [0.32, 10.46, 46.22], [0.32, 6.05, 46.19], [2.74, 11.3, 44.71], [2.74, 6.92, 44.55], [0.32, 8.8, 43.78], [0.33, 5.13, 42.55], [2.74, 10.56, 41.83], [2.74, 7.53, 41.58], [0.32, 9.88, 40.21], [0.32, 6.86, 39.96], [2.74, 12.26, 39.25], [2.74, 8.58, 38.01], [0.32, 10.54, 37.3], [0.32, 6.21, 37.05], [2.74, 11.21, 35.67], [2.74, 6.88, 35.42], [0.33, 8.83, 34.71], [0.32, 5.16, 33.47], [2.74, 10.56, 32.76], [2.74, 7.53, 32.51], [0.32, 9.88, 31.14], [0.32, 6.86, 30.89], [2.84, 12.25, 30.2], [2.71, 8.78, 28.93], [0.38, 10.73, 28.38], [0.05, 6.33, 27.84], [3.26, 11.73, 26.23], [2.44, 7.2, 26.31], [0.86, 9.54, 25.84]], "largest_force_eV_per_A": 0.066}, "notes_on_the_results": {"warnings": ["The joined cell has rearranged, moving an atom of O in Ta₂O₅ by 1.4 Å and an atom of Ca in Ca₂Si by 1.3 Å, and another search could end elsewhere."]}, "run_times": ["structure search with the learned potential PET-MAD and D3 (258 atoms): 718 s on 16 vCPUs (AMD EPYC).", "r²SCAN+rVV10 potentials and edges of a bulk crystal in our DFT code, 2 runs (12 to 14 atoms): 7 to 9 s each on 16 vCPUs (AMD EPYC, Intel Xeon).", "HSE06 band edges of a bulk crystal in our DFT code, 2 runs (12 to 14 atoms): 10 to 19 s each on 16 vCPUs (AMD EPYC, Intel Xeon).", "r²SCAN+rVV10 relaxation of a slab in our DFT code (258 atoms): 680 s on 60 vCPUs (Intel Xeon).", "r²SCAN+rVV10 single point of a slab in our DFT code (258 atoms): 422 s on 60 vCPUs (Intel Xeon).", "r²SCAN+rVV10 relaxation of a slab in our DFT code, 2 runs (90 to 168 atoms): 181 to 212 s each on 16 vCPUs (Intel Xeon).", "r²SCAN+rVV10 single point of a slab in our DFT code, 2 runs (90 to 168 atoms): 153 to 240 s each on 16 vCPUs (Intel Xeon)."]}